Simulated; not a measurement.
{"material": "Fm-3m Ag(100) on Fm-3m ScN(100)", "family": "metals on semiconductors and insulators", "design": {"substrate": "ScN", "film": "Ag", "fit": 1}, "method": "One abrupt interface between two stoichiometric slabs in vacuum, at 0 K, with the film strained to the substrate. Indices are on the axes of each space group's standard setting. Each crystal was relaxed beforehand in r²SCAN+rVV10 in VASP. The learned potential PET-MAD ranked its faces and endings, and with D3 chose the arrangement, and but for magnetic metals and some other magnets set the film's thinning and inner displacements and each slab's far face, which DFT holds as they are. r²SCAN+rVV10 in our DFT code (PAW, 480 eV, dipole correction) relaxed up to 6 Å on each side of the interface, and the same atoms of each slab alone, for up to three pairs of endings. The values are those of the pair with the highest work of separation less the cost of its two cuts, which is the potential's less what the bare slabs gain in DFT. Band edges are those of the unstrained bulk crystals in HSE06, plus any spin–orbit shift from r²SCAN in VASP, lined up by the atoms' potentials in each slab's middle, and followed to the interface along any field there.", "check_against_measurements": {"summary": "The barriers were compared with published measurements on 249 pairs, whatever face was measured and with a pair's two barriers related by its measured gap, and were 0.45 eV off for electrons and 0.53 for holes (root mean square), with the largest misses on wide gaps. Their differences between two substrates under one metal beat predicting none, though for electrons only narrowly without the gaps of over 5 eV, but those between two metals on one substrate didn't: they were 0.44 eV off against 0.38, though 70% of those measured at 0.2 eV or more had the right sign. The works were compared with those of 62 pairs, mostly from liquid drops on ceramics or glass and then raised by 28% (the median by which the solid metals' calculated surface energies exceed their liquids' measured surface tensions), and were 0.76 J/m² too high on average, most of all on nitrides, SiC and diamond, and their differences were worse than predicting none (1.04 against 0.54 J/m²). The dipole is unchecked. Where two metals' barriers were calculated to differ by 0.65 eV or more, the measured difference was typically a third of that, so a ranking of metals is the calculation's, and may not hold in real contacts. The 25 electron barriers that were calculated at 0.6 eV or less, with 1.5 eV or more for holes, were 0.5 eV too low on average. About a fifth of the library was added after this comparison: most of its magnets, ordered alloys and semimetals, every crystal of over 24 atoms, and those with Pr, Nd or a noble gas. Eleven electron barriers with those metals, seven of them Cr's, were then 0.77 eV off, or 0.43 without Cr on BN, which was 2.2 eV too low. Three more were stopped unfinished.", "properties": {"electron barrier": {"bar": "missed, with an error in a change of substrate of 0.63 eV, against a bar of 0.40 and 1.31 for predicting no change", "least_change_taken_as_resolved": "0.65 eV"}, "hole barrier": {"bar": "missed, with an error in a change of substrate of 0.80 eV, against a bar of 0.40 and 1.71 for predicting no change", "least_change_taken_as_resolved": "0.8 eV"}}, "failed": {"a barrier's change between two metals on one substrate": "an error of 0.44 eV, against a bar of 0.40 and 0.38 for predicting no change", "work of separation": "an error in a change of 1.04 J/m², against a bar of 0.45 and 0.54 for predicting no change"}}, "known_limit": "Against measurements of liquid metals on crystals with a gap, this method's works of separation did worse than predicting no change. They are those of ideal, clean faces, and can be many times the measured ones, above all on diamond, SiC and nitrides. Our DFT code often warns that a k-mesh, which is shifted off Γ, lacks the crystal's symmetry. For 107 bulk crystals with that warning, the HSE06 gaps were within 0.1 eV of VASP's. Its effect on the slabs is untested.", "warnings": ["Nothing tests how far the two crystals would react in time, or whether this interface could be grown. Other faces, endings or oxygen contents can give very different values."], "caution": "Some of these results are doubtful; see the notes after them.", "substrate": {"formula": "ScN", "space_group": "Fm-3m", "lattice_lengths_A": [4.503, 4.503, 4.503], "face": "(100)", "cells_in_the_ending": 1, "outer_planes_before_relaxing": "ScN, ScN at 2.3 Å", "on_the_relaxed_bare_face": "each element's outermost atom lies at a depth of 0.0 Å for N and 0.0 Å for Sc", "hse06_gap_eV": 0.92, "r2scan_rvv10_gap_without_spin_orbit_coupling_eV": 0.32, "spin_orbit_coupling_included": false, "bare_ionisation_energy_eV": 4.22, "bare_electron_affinity_eV": 3.29}, "film": {"formula": "Ag", "space_group": "Fm-3m", "lattice_lengths_A": [4.083, 4.083, 4.083], "face": "(100)", "cells_in_the_ending": 1, "outer_planes_before_relaxing": "Ag, Ag at 2.0 Å", "note": "The lattice lengths are the unstrained crystal's, and the bare levels the strained film's.", "bare_work_function_eV": 4.36}, "fit": "5 cells of Ag(100) on 4 of ScN(100), with [031] along [011], in 40.6 Å² and 110 atoms; the film is strained by −1.3% and −1.3% in the plane and +1.8% along its normal", "values": {"electron_barrier_eV": -0.03, "hole_barrier_eV": 0.95, "work_of_separation_J_per_m2": 1.01, "shortest_distance_across_A": 2.47, "interface_dipole_eV": 1.09}, "standard_errors": {"electron_barrier_eV": 0.2, "hole_barrier_eV": 0.2, "interface_dipole_eV": 0.2}, "definitions": {"electron_barrier_eV": "The substrate's conduction edge less the Fermi level.", "hole_barrier_eV": "The Fermi level less the substrate's valence edge.", "work_of_separation_J_per_m2": "The energy to part the interface into two relaxed slabs, with the film still strained.", "shortest_distance_across_A": "The shortest distance between an atom of the substrate and one of the film.", "interface_dipole_eV": "How far joining raises the film's levels against the substrate's, from where a common vacuum level puts them.", "standard_errors": "Rough allowances for tied endings, a field in a slab, charge in r²SCAN's bands or a semimetal's gap on the k-mesh. They aren't statistical, and leave out the method's own error."}, "search": ["the learned potential PET-MAD, with D3's dispersion, relaxed 32 placings, and has a work of separation of 1.29 J/m² for this one", "ScN ends, before relaxing and in one cell of its face, in ScN, ScN at 2.3 Å"], "other_endings": [], "bonding": "shortest distance across 2.47 Å (Ag–N, the film's atom first); contacts within 1.17 times their covalent radii and 0.7 Å of both atoms' shortest: Ag–N 2.5 per nm² at 2.47 Å, Ag–Sc 17.3 per nm² at 2.90–3.27 Å", "structure": {"cell_A": [[6.369, 0.0, 0.0], [0.0, 6.369, 0.0], [0.0, 0.0, 46.08]], "symbols": "Sc N Sc N Sc N Sc N Sc N Sc N Sc N Sc N Sc N Sc N Sc N Sc N Sc N Sc N Sc N Sc N Sc N Sc N Sc N Sc N Sc N Sc N Sc N Sc N Sc N Sc N Sc N Sc N Sc N Sc N Sc N Sc N Sc N Sc N Sc N Sc N Sc N Sc N Sc N Sc N Ag Ag Ag Ag Ag Ag Ag Ag Ag Ag Ag Ag Ag Ag Ag Ag Ag Ag Ag Ag Ag Ag Ag Ag Ag Ag Ag Ag Ag Ag", "substrate_atoms": 80, "positions_from_the_learned_potential_A": [[1.59, 1.59, 6.55], [0.0, 6.37, 6.52], [0.0, 0.0, 8.72], [1.59, 1.59, 8.71], [1.59, 1.59, 10.94], [0.0, 0.0, 10.94], [0.0, 0.0, 13.2], [1.59, 1.59, 13.2], [1.59, 1.59, 15.45], [0.0, 0.0, 15.45], [0.0, 6.37, 17.7], [1.59, 1.59, 17.7], [1.59, 1.59, 19.95], [0.0, 6.37, 19.95], [6.37, 6.37, 22.16], [1.59, 1.59, 22.17], [1.59, 1.59, 24.39], [0.0, 0.0, 24.41], [0.02, 6.35, 26.57], [1.59, 1.58, 26.61], [1.59, 4.78, 6.55], [0.0, 3.18, 6.52], [0.0, 3.18, 8.72], [1.59, 4.78, 8.71], [1.59, 4.78, 10.94], [6.37, 3.18, 10.94], [0.0, 3.18, 13.2], [1.59, 4.78, 13.2], [1.59, 4.78, 15.45], [0.0, 3.18, 15.45], [0.0, 3.18, 17.7], [1.59, 4.78, 17.7], [1.59, 4.78, 19.95], [0.0, 3.18, 19.95], [6.37, 3.18, 22.16], [1.59, 4.78, 22.17], [1.59, 4.77, 24.39], [6.37, 3.18, 24.41], [6.34, 3.18, 26.57], [1.59, 4.76, 26.58], [4.78, 1.59, 6.55], [3.18, 6.37, 6.52], [3.19, 0.0, 8.72], [4.78, 1.59, 8.71], [4.78, 1.59, 10.94], [3.18, 6.37, 10.94], [3.18, 0.0, 13.2], [4.78, 1.59, 13.2], [4.78, 1.59, 15.45], [3.18, 0.0, 15.45], [3.18, 6.37, 17.7], [4.78, 1.59, 17.7], [4.78, 1.59, 19.95], [3.18, 6.37, 19.95], [3.18, 0.0, 22.16], [4.78, 1.59, 22.17], [4.77, 1.6, 24.39], [3.19, 0.01, 24.4], [3.22, 0.01, 26.58], [4.77, 1.61, 26.59], [4.78, 4.78, 6.55], [3.18, 3.18, 6.52], [3.19, 3.18, 8.72], [4.78, 4.78, 8.71], [4.78, 4.78, 10.94], [3.18, 3.18, 10.94], [3.18, 3.18, 13.2], [4.78, 4.78, 13.2], [4.78, 4.78, 15.45], [3.18, 3.18, 15.45], [3.18, 3.18, 17.7], [4.78, 4.78, 17.7], [4.78, 4.78, 19.95], [3.18, 3.18, 19.95], [3.18, 3.18, 22.16], [4.78, 4.78, 22.16], [4.77, 4.78, 24.38], [3.18, 3.19, 24.4], [3.16, 3.21, 26.58], [4.77, 4.79, 26.56], [3.73, 0.54, 39.56], [4.37, 2.45, 37.51], [3.74, 0.54, 35.42], [4.38, 2.44, 33.35], [3.69, 0.57, 31.26], [4.46, 2.39, 29.13], [5.01, 4.36, 39.56], [5.64, 6.27, 37.51], [5.01, 4.36, 35.42], [5.64, 6.27, 33.33], [4.99, 4.32, 31.29], [5.59, 6.23, 29.33], [1.19, 5.64, 39.56], [1.82, 1.18, 37.51], [1.19, 5.64, 35.42], [1.82, 1.19, 33.37], [1.21, 5.69, 31.28], [1.76, 1.25, 29.04], [2.46, 3.09, 39.56], [3.1, 5.0, 37.51], [2.46, 3.09, 35.42], [3.1, 5.0, 33.34], [2.48, 3.06, 31.25], [3.1, 4.97, 29.24], [6.28, 1.81, 39.56], [0.55, 3.72, 37.51], [6.28, 1.82, 35.42], [0.56, 3.73, 33.33], [6.3, 1.82, 31.26], [0.59, 3.82, 29.3]], "relaxed_positions_A": [[1.59, 1.59, 6.55], [0.0, 6.37, 6.52], [0.0, 0.0, 8.72], [1.59, 1.59, 8.71], [1.59, 1.59, 10.94], [0.0, 0.0, 10.94], [0.0, 0.0, 13.2], [1.59, 1.59, 13.2], [1.59, 1.59, 15.45], [0.0, 0.0, 15.45], [0.0, 6.37, 17.7], [1.59, 1.59, 17.7], [1.59, 1.59, 19.95], [0.0, 6.37, 19.95], [6.37, 6.37, 22.18], [1.59, 1.59, 22.19], [1.59, 1.59, 24.42], [0.0, 0.01, 24.44], [0.02, 6.35, 26.62], [1.59, 1.58, 26.64], [1.59, 4.78, 6.55], [0.0, 3.18, 6.52], [0.0, 3.18, 8.72], [1.59, 4.78, 8.71], [1.59, 4.78, 10.94], [6.37, 3.18, 10.94], [0.0, 3.18, 13.2], [1.59, 4.78, 13.2], [1.59, 4.78, 15.45], [0.0, 3.18, 15.45], [0.0, 3.18, 17.7], [1.59, 4.78, 17.7], [1.59, 4.78, 19.95], [0.0, 3.18, 19.95], [6.37, 3.19, 22.18], [1.59, 4.78, 22.19], [1.59, 4.78, 24.42], [6.36, 3.18, 24.44], [6.33, 3.18, 26.62], [1.59, 4.77, 26.61], [4.78, 1.59, 6.55], [3.18, 6.37, 6.52], [3.19, 0.0, 8.72], [4.78, 1.59, 8.71], [4.78, 1.59, 10.94], [3.18, 6.37, 10.94], [3.18, 0.0, 13.2], [4.78, 1.59, 13.2], [4.78, 1.59, 15.45], [3.18, 0.0, 15.45], [3.18, 6.37, 17.7], [4.78, 1.59, 17.7], [4.78, 1.59, 19.95], [3.18, 6.37, 19.95], [3.18, 0.0, 22.18], [4.78, 1.6, 22.19], [4.77, 1.6, 24.42], [3.19, 0.01, 24.44], [3.21, 0.01, 26.63], [4.77, 1.62, 26.63], [4.78, 4.78, 6.55], [3.18, 3.18, 6.52], [3.19, 3.18, 8.72], [4.78, 4.78, 8.71], [4.78, 4.78, 10.94], [3.18, 3.18, 10.94], [3.18, 3.18, 13.2], [4.78, 4.78, 13.2], [4.78, 4.78, 15.45], [3.18, 3.18, 15.45], [3.18, 3.18, 17.7], [4.78, 4.78, 17.7], [4.78, 4.78, 19.95], [3.18, 3.18, 19.95], [3.18, 3.19, 22.18], [4.78, 4.78, 22.19], [4.77, 4.78, 24.42], [3.17, 3.19, 24.44], [3.15, 3.21, 26.62], [4.77, 4.79, 26.59], [3.74, 0.53, 39.63], [4.38, 2.44, 37.58], [3.74, 0.53, 35.5], [4.39, 2.43, 33.43], [3.7, 0.55, 31.32], [4.47, 2.36, 29.18], [5.01, 4.35, 39.63], [5.65, 6.26, 37.58], [5.02, 4.36, 35.5], [5.64, 6.26, 33.4], [5.0, 4.31, 31.35], [5.6, 6.22, 29.41], [1.19, 5.63, 39.63], [1.83, 1.17, 37.58], [1.2, 5.63, 35.5], [1.83, 1.18, 33.44], [1.22, 5.68, 31.35], [1.76, 1.24, 29.08], [2.46, 3.08, 39.63], [3.1, 4.99, 37.58], [2.47, 3.08, 35.5], [3.11, 4.99, 33.42], [2.5, 3.05, 31.31], [3.11, 4.96, 29.3], [6.29, 1.81, 39.63], [0.56, 3.72, 37.58], [6.29, 1.81, 35.5], [0.57, 3.73, 33.4], [6.31, 1.82, 31.32], [0.6, 3.8, 29.38]], "largest_force_eV_per_A": 0.021}, "notes_on_the_results": {"warnings": ["The Fermi level has reached r²SCAN's own conduction band, whose carriers hold it back, so the barriers are less sure. The edges are read just behind the relaxed atoms.", "A negative barrier's size isn't reliable, since the edges were corrected after the charge had settled, and the k-mesh misses the band's extremum. It means that there is little or no barrier, and that the other is about the gap."]}, "run_times": ["structure search with the learned potential PET-MAD and D3 (110 atoms): 107 s on 16 vCPUs (AMD EPYC).", "r²SCAN+rVV10 potentials and edges of a bulk crystal in our DFT code (2 atoms): 3 s on 16 vCPUs (AMD EPYC).", "HSE06 band edges of a bulk crystal in our DFT code (2 atoms): 4 s on 16 vCPUs (AMD EPYC).", "r²SCAN+rVV10 relaxation of a slab in our DFT code, 3 runs (30 to 110 atoms): 18 to 744 s each on 16 vCPUs (AMD EPYC, Intel Xeon).", "r²SCAN+rVV10 single point of a slab in our DFT code, 3 runs (30 to 110 atoms): 22 to 308 s each on 16 vCPUs (AMD EPYC)."]}